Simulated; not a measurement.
{"reaction": "BCl3 + SiH2 → BCl2SiH2Cl", "what": "Insertion in the gas: SiH2 inserts into the B–Cl bond.", "about": "One reaction of two uncharged molecules in the gas. The first is a precursor for atomic layer or chemical vapour deposition, a fragment of one or the product of its earlier exchanges, and the other a co-reactant, etchant, by-product or radical that it may meet. Such reactions run where doses overlap, and are only analogues of those on a surface. The reaction was listed by rule, so the same pair may react faster in another way, and its molecules may never have been made. Each is taken as a monomer, though some, such as BH3 and many of Al's, dimerise. Formulas show which atoms are joined, and no multiple bonds.", "method": {"program": "PySCF 2.15.1, in Gaussian basis sets with density fitting. Elements beyond Kr have scalar-relativistic core potentials, and lighter ones no relativity.", "search": "The learned potential OrbMol-v2 searched each molecule's shapes, conformers and spins. It sought the path from random guesses with the bonds half made, and by drawing the free molecules together, and followed each saddle down on both sides. Isomers of one complex are taken to interconvert freely.", "structures": "The lowest few forms of each molecule and the lowest path's saddles were relaxed in ωB97X-D3(BJ), in def2-TZVP with def2-SVP on C and H. So were that path's intermediates, and the reactants' complex and the deepest one where the potential binds them by over 34 kJ/mol, in one whole spin. That functional also gave the harmonic vibrations (by finite differences), the dipoles, the Mayer bond orders and the Hirshfeld charges, whose free atoms are spherical, spin-restricted Hartree–Fock ones.", "energies": "Single points on those structures in def2-TZVPD, with no counterpoise correction. ωB97M-V is the main method, and each molecule has the spin that is lowest in it. Open shells are unrestricted, and so is a singlet saddle, pair's complex or molecule with a partly filled d shell, where ωB97X-D3(BJ) finds that lower. Those states were tested for stability only in that functional, from which the others start. The d⁰ molecules of Cr, Ru and Os were tested too, unless a doubt says otherwise, but are taken as open shells only where all four functionals prefer that by 8 kJ/mol or more, since exact exchange favours it. Other singlet molecules are restricted and untested. r²SCAN has no exact exchange, and usually puts barriers too low. Spin–orbit coupling is left out, but for the levels of free O, OH and halogen atoms, which are from separate first-order PBE0 runs in our DFT code.", "CCSD(T)": "On restricted Hartree–Fock orbitals with a frozen core, in def2-TZVPP, plus MP2's change on going to def2-QZVPP. It isn't extrapolated to a complete basis. Transition metals' outer s and p shells, and the d shells of Ga to Br and In to I, are correlated in these valence bases with no counterpoise correction, which overbinds their saddles and complexes (by up to 26 kJ/mol, or 39%, in a few tests in MP2).", "thermal_terms": "Ideal gases at 1 bar, of rigid rotors with unscaled harmonic vibrations, each in one conformer. The entropy of modes under about 100 cm⁻¹ is damped by Grimme's formula. All the methods share these terms.", "rates": "Transition-state theory from the free reactants over each saddle, with Eckart's tunnelling. That is in series with their meeting, as hard spheres 5 Å across, and with the products' parting, by detailed balance with such a meeting (or for a single product, with its falling apart at kT/h). They're forward rates, in the limit of high pressure, with any complex in a steady state. An error of 10 kJ/mol changes one eightfold at 300 °C. The shared entropies' error can be tenfold too, and isn't in the spread."}, "known_errors": ["Against measurements on small molecules, ωB97M-V missed three of our five marks. Its reaction enthalpies are off by 7 kJ/mol on average (8%) in 27 cases with no transition metal, which passed, and by 20 (24%) in 14 with one, which missed. Its 16 rates of abstraction are off threefold on average, which passed. Its 12 other rates are off twentyfold, and their changes between like cases by 106%, which missed. The worst are its only two of transition metals: Ti(NMe2)4 with NH3 is ten million times too slow, for no known reason, and Fe(CO)4 with H2, which changes spin, 20,000 times too fast. Its 20 activation energies are off by 7 kJ/mol (42%), which missed. In that order CCSD(T), which lacks that Ti case, is off by 6%, 16%, elevenfold, eightfold and 21%. Four more cases have no calculated rate. Nearly all the rates are of silanes and germanes, and none is of Mo, W, Ru, Rh or Ir, nor of an exchange between centres, a silylation, an addition to an oxo or a transfer of O.", "In 47 random cases with a rate, most of them small, a separate search from other random starts gave one over ten times higher in 1 (2%), by 300,000 times, and over ten times lower in 2.", "DFT refines only the potential's lowest saddle for a stage, unless that fails. "], "molecules": {"BCl3": {"spin": "singlet", "reacting_bonds": ["B–Cl 1.74 Å, order 1.33"], "charges_e": ["B +0.16"], "dipole_D": 0.0, "symmetry_number": 6}, "SiH2": {"spin": "singlet", "dipole_D": 0.27, "symmetry_number": 2}, "BCl2SiH2Cl": {"spin": "singlet", "reacting_bonds": ["B–Si 2.01 Å, order 0.94", "Si–Cl 2.05 Å, order 1.14"], "charges_e": ["B +0.07", "Si +0.26"], "dipole_D": 1.04, "symmetry_number": 1}}, "the_parted_bond_in_the_product": "B–Cl 3.34 Å, order 0.00", "reaction_enthalpy_at_298_K_kJ_mol": {"ωB97M-V": -218.6, "PW6B95-D3(BJ)": -229.3, "PBE0-D3(BJ)": -240.4, "r²SCAN-D4": -245.4, "CCSD(T)": -223.1, "range": "26.8 kJ/mol, 12% of their mean size", "signs": "agree"}, "of_which_zero_point_kJ_mol": 16.2, "reaction_entropy_at_298_K_J_mol_K": -137.8, "ωB97M-V_reaction_free_energy_at_1_bar_kJ_mol": {"100 °C": -166.6, "200 °C": -152.0, "300 °C": -137.5, "400 °C": -123.0}, "paths": [{"whole_spin": "singlet", "tries": 64, "path": "The lowest found. A lower one may exist.", "stages": [{"no_barrier": "On the potential the free reactants can fall together into the product with no barrier. ωB97X-D3(BJ) single points at 25 places on that approach, from +0 to -259 kJ/mol over those molecules in their lowest spins, show none over 4 kJ/mol, though one between two of them wouldn't show, and that functional and basis tend to bind more than ωB97M-V does."}]}], "rates": {"no_saddle": "The methods enter only by the reaction's free energy, so their agreement says nothing of the rate's error.", "°C": [100, 200, 300, 400], "log10_rate_constant_cm3_per_molecule_and_s": {"hard spheres": [-9.3, -9.3, -9.3, -9.2]}, "ωB97M-V_log10_chance_per_collision": [0.0, 0.0, 0.0, 0.0], "ωB97M-V_limited_at_300_°C_by": "the reactants' meeting, so this is only a ceiling, and the need to line up can make the real rate far lower"}, "doubts": ["A single product has to lose its energy in collisions, so at a reactor's low pressure the rate can be far lower, or the product may fall apart in another way."], "run_times": ["search over shapes, conformers and spins, with the learned potential OrbMol-v2, 3 runs (3 to 7 atoms): 11 to 17 s each on 4 vCPUs (AMD EPYC, Intel Xeon).", "ωB97X-D3(BJ) relaxations and vibrations, and single points in four functionals, in PySCF, 2 runs (3 to 4 atoms): 13 to 66 s each on 4 vCPUs (AMD EPYC).", "ωB97X-D3(BJ) relaxations and vibrations, and single points in four functionals, in PySCF (7 atoms): 169 s on 8 vCPUs (AMD EPYC).", "search for a reaction's path, with the learned potential OrbMol-v2 (7 atoms): 156 s on 16 vCPUs (AMD EPYC).", "ωB97X-D3(BJ) single points along a path, in PySCF (7 atoms): 98 s on 8 vCPUs (AMD EPYC).", "CCSD(T) in a triple-zeta basis, and MP2 in that and a quadruple-zeta one, in PySCF, 2 runs (3 to 4 atoms): 7 to 63 s each on 4 vCPUs (AMD EPYC).", "CCSD(T) in a triple-zeta basis, and MP2 in that and a quadruple-zeta one, in PySCF (7 atoms): 196 s on 8 vCPUs (AMD EPYC)."]}